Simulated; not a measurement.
{"material": "P-3m1 ZrSe₂(0001) on Fm-3m LiF(100)", "family": "junctions of semiconductors and insulators", "design": {"substrate": "LiF", "film": "ZrSe2", "fit": 1}, "method": "One abrupt interface between two stoichiometric slabs in vacuum, at 0 K, with the film strained to the substrate. Indices are on the axes of each space group's standard setting. Each crystal was relaxed beforehand in r²SCAN+rVV10 in VASP. The learned potential PET-MAD ranked its faces and endings, and with D3 chose the arrangement, and but for magnetic metals and some other magnets set the film's thinning and inner displacements and each slab's far face, which DFT holds as they are. r²SCAN+rVV10 in our DFT code (PAW, 480 eV, dipole correction) relaxed up to 6 Å on each side of the interface, and the same atoms of each slab alone, for up to three pairs of endings. The values are those of the pair with the highest work of separation less the cost of its two cuts, which is the potential's less what the bare slabs gain in DFT. Band edges are those of the unstrained bulk crystals in HSE06, plus any spin–orbit shift from r²SCAN in VASP, lined up by the atoms' potentials in each slab's middle, and followed to the interface along any field there.", "check_against_measurements": {"summary": "The valence offsets were compared with published measurements on 103 pairs, whatever face was measured, and the conduction offsets on 40, many of them derived from measured gaps. They were 0.91 and 0.93 eV off (root mean square). Half of the valence offsets were within 0.38 eV, but 19 missed by over 1 eV, and the worst by 3.9 eV. Sorted afterwards, those with a face that is said to be made neutral by a partly filled plane, or with a warning of a field, did no better than predicting no change, and those with a gap of over 6 eV were about 1.2 eV off. The work and the dipole are unchecked. About a fifth of the library was added after this comparison: most of its magnets, ordered alloys and semimetals, every crystal of over 24 atoms, and those with Pr, Nd or a noble gas.", "properties": {"valence offset": {"bar": "missed, with a mean error in a change of 0.92 eV, against a bar of 0.35 and 1.76 for predicting no change", "least_change_taken_as_resolved": "0.95 eV"}, "conduction offset": {"bar": "missed, with a mean error in a change of 0.70 eV, against a bar of 0.35 and 1.42 for predicting no change", "least_change_taken_as_resolved": "0.95 eV"}}}, "known_limit": "Our DFT code often warns that a k-mesh, which is shifted off Γ, lacks the crystal's symmetry. For 107 bulk crystals with that warning, the HSE06 gaps were within 0.1 eV of VASP's. Its effect on the slabs is untested.", "warnings": ["Nothing tests how far the two crystals would react in time, or whether this interface could be grown. Other faces, endings or oxygen contents can give very different values."], "substrate": {"formula": "LiF", "space_group": "Fm-3m", "lattice_lengths_A": [3.966, 3.966, 3.966], "face": "(100)", "cells_in_the_ending": 1, "outer_planes_before_relaxing": "LiF, LiF at 2.0 Å", "on_the_relaxed_bare_face": "each element's outermost atom lies at a depth of 0.0 Å for F and 0.1 Å for Li", "hse06_gap_eV": 11.85, "r2scan_rvv10_gap_without_spin_orbit_coupling_eV": 10.43, "spin_orbit_coupling_included": false, "bare_ionisation_energy_eV": 9.3, "bare_electron_affinity_eV": -2.55}, "film": {"formula": "ZrSe2", "space_group": "P-3m1", "lattice_lengths_A": [3.796, 3.796, 6.192], "face": "(0001)", "cells_in_the_ending": 1, "outer_planes_before_relaxing": "Se, Zr at 1.6 Å", "on_the_relaxed_bare_face": "each element's outermost atom lies at a depth of 0.0 Å for Se and 1.5 Å for Zr", "note": "The lattice lengths are the unstrained crystal's, and the bare levels the strained film's.", "hse06_gap_eV": 0.85, "r2scan_rvv10_gap_without_spin_orbit_coupling_eV": 0.6, "spin_orbit_coupling_included": true, "bare_ionisation_energy_eV": 6.05, "bare_electron_affinity_eV": 5.21}, "fit": "3 cells of ZrSe₂(0001) on 5 of LiF(100), with [11-20] along [001], in 39.3 Å² and 126 atoms; the film is strained by +4.5% and +0.5% in the plane and −1.4% along its normal", "values": {"valence_offset_eV": 3.48, "conduction_offset_eV": -7.52, "work_of_separation_J_per_m2": 0.23, "shortest_distance_across_A": 3.27, "interface_dipole_eV": 0.23, "alignment": "straddling (type I), with the lower conduction edge in ZrSe₂ and the higher valence edge in ZrSe₂"}, "standard_errors": {}, "definitions": {"valence_offset_eV": "The film's valence edge less the substrate's.", "conduction_offset_eV": "The film's conduction edge less the substrate's.", "work_of_separation_J_per_m2": "The energy to part the interface into two relaxed slabs, with the film still strained.", "shortest_distance_across_A": "The shortest distance between an atom of the substrate and one of the film.", "interface_dipole_eV": "How far joining raises the film's levels against the substrate's, from where a common vacuum level puts them."}, "search": ["the learned potential PET-MAD, with D3's dispersion, relaxed 32 placings, and has a work of separation of 0.32 J/m² for this one", "LiF ends, before relaxing and in one cell of its face, in LiF, LiF at 2.0 Å", "ZrSe₂ ends, before relaxing and in one cell of its face, in Se, Zr at 1.6 Å"], "other_endings": [], "bonding": "shortest distance across 3.27 Å (Se–F, the film's atom first); contacts within 1.17 times their covalent radii and 0.7 Å of both atoms' shortest: none", "structure": {"cell_A": [[2.805, 2.805, 0.0], [-8.414, 5.609, 0.0], [0.0, 0.0, 53.76]], "symbols": "Li F Li F Li F Li F Li F Li F Li F Li F Li F Li F Li F Li F Li F Li F Li F Li F Li F Li F Li F Li F Li F Li F Li F Li F Li F Li F Li F Li F Li F Li F Li F Li F Li F Li F Li F Li F Li F Li F Li F Li F Li F Li F Li F Li F Li F Se Zr Se Se Zr Se Se Zr Se Se Zr Se Se Zr Se Se Zr Se Se Zr Se Se Zr Se Se Zr Se Se Zr Se Se Zr Se Se Zr Se", "substrate_atoms": 90, "positions_from_the_learned_potential_A": [[-5.61, 5.61, 6.81], [-4.2, 7.01, 6.72], [-4.2, 7.01, 8.74], [-5.61, 5.61, 8.75], [-5.61, 5.61, 10.74], [-4.21, 7.01, 10.74], [-4.21, 7.01, 12.72], [-5.61, 5.61, 12.72], [-5.61, 5.61, 14.71], [-4.21, 7.01, 14.71], [-4.21, 7.01, 16.69], [-5.61, 5.61, 16.69], [-5.61, 5.61, 18.68], [-4.21, 7.01, 18.67], [-4.22, 7.01, 20.68], [-5.61, 5.61, 20.67], [-5.62, 5.61, 22.62], [-4.22, 7.01, 22.66], [-2.8, 2.8, 6.81], [-1.4, 4.21, 6.72], [-1.4, 4.21, 8.74], [-2.8, 2.8, 8.75], [-2.8, 2.8, 10.74], [-1.4, 4.21, 10.74], [-1.4, 4.21, 12.72], [-2.8, 2.8, 12.72], [-2.8, 2.8, 14.71], [-1.4, 4.21, 14.71], [-1.4, 4.21, 16.69], [-2.8, 2.8, 16.69], [-2.81, 2.81, 18.68], [-1.4, 4.21, 18.68], [-1.41, 4.21, 20.68], [-2.81, 2.81, 20.67], [-2.8, 2.82, 22.62], [-1.4, 4.21, 22.68], [-2.8, 5.61, 6.81], [-4.2, 4.21, 6.72], [-4.2, 4.21, 8.74], [-2.8, 5.61, 8.75], [-2.8, 5.61, 10.74], [-4.21, 4.21, 10.74], [-4.21, 4.21, 12.72], [-2.8, 5.61, 12.72], [-2.8, 5.61, 14.71], [-4.21, 4.21, 14.71], [-4.21, 4.21, 16.69], [-2.8, 5.61, 16.69], [-2.81, 5.61, 18.68], [-4.21, 4.21, 18.67], [-4.22, 4.21, 20.68], [-2.81, 5.61, 20.67], [-2.81, 5.61, 22.61], [-4.22, 4.21, 22.67], [-5.61, 8.41, 6.81], [-7.01, 7.01, 6.72], [-7.01, 7.01, 8.74], [-8.41, 5.61, 8.75], [0.0, 0.0, 10.74], [1.4, 1.4, 10.74], [1.4, 1.4, 12.72], [0.0, 0.0, 12.72], [0.0, 0.0, 14.71], [-7.01, 7.01, 14.71], [1.4, 1.4, 16.69], [0.0, 0.0, 16.69], [2.8, 2.81, 18.68], [1.4, 1.4, 18.68], [1.4, 1.4, 20.69], [-0.0, 0.0, 20.67], [-0.0, 0.0, 22.62], [1.4, 1.41, 22.68], [0.0, 2.8, 6.81], [-1.4, 1.4, 6.72], [-1.4, 1.4, 8.74], [0.0, 2.8, 8.75], [0.0, 2.8, 10.74], [-1.4, 1.4, 10.74], [-1.4, 1.4, 12.72], [0.0, 2.8, 12.72], [0.0, 2.8, 14.71], [-1.4, 1.4, 14.71], [-1.4, 1.4, 16.69], [0.0, 2.8, 16.69], [-0.0, 2.8, 18.68], [-1.4, 1.4, 18.67], [-1.41, 1.4, 20.68], [0.0, 2.81, 20.67], [-0.0, 2.81, 22.63], [-1.4, 1.42, 22.67], [-1.46, 2.78, 47.04], [-0.83, 4.94, 45.51], [0.75, 3.38, 44.0], [-1.42, 2.74, 40.98], [-0.78, 4.91, 39.46], [0.79, 3.34, 37.93], [-1.42, 2.74, 34.87], [-0.78, 4.91, 33.35], [0.79, 3.34, 31.82], [-1.39, 2.7, 28.8], [-0.74, 4.87, 27.28], [0.83, 3.29, 25.78], [-6.14, 7.45, 47.04], [0.1, 1.2, 45.51], [-6.73, 5.25, 44.0], [-6.09, 7.41, 40.98], [0.15, 1.17, 39.46], [-6.69, 5.21, 37.93], [-6.09, 7.41, 34.87], [0.15, 1.17, 33.35], [-6.69, 5.21, 31.82], [-6.05, 7.38, 28.81], [0.19, 1.13, 27.3], [-6.65, 5.18, 25.78], [-5.2, 3.71, 47.04], [-4.57, 5.88, 45.51], [-2.99, 4.31, 44.0], [-5.16, 3.67, 40.98], [-4.52, 5.84, 39.46], [-2.95, 4.27, 37.93], [-5.16, 3.67, 34.87], [-4.52, 5.84, 33.35], [-2.95, 4.27, 31.82], [-5.12, 3.64, 28.81], [-4.48, 5.81, 27.3], [-2.92, 4.24, 25.77]], "relaxed_positions_A": [[-5.61, 5.61, 6.81], [-4.2, 7.01, 6.72], [-4.2, 7.01, 8.74], [-5.61, 5.61, 8.75], [-5.61, 5.61, 10.74], [-4.21, 7.01, 10.74], [-4.21, 7.01, 12.72], [-5.61, 5.61, 12.72], [-5.61, 5.61, 14.71], [-4.21, 7.01, 14.71], [-4.21, 7.01, 16.69], [-5.61, 5.61, 16.69], [-5.61, 5.61, 18.68], [-4.21, 7.01, 18.68], [-4.21, 7.01, 20.67], [-5.62, 5.61, 20.67], [-5.62, 5.61, 22.62], [-4.22, 7.0, 22.67], [-2.8, 2.8, 6.81], [-1.4, 4.21, 6.72], [-1.4, 4.21, 8.74], [-2.8, 2.8, 8.75], [-2.8, 2.8, 10.74], [-1.4, 4.21, 10.74], [-1.4, 4.21, 12.72], [-2.8, 2.8, 12.72], [-2.8, 2.8, 14.71], [-1.4, 4.21, 14.71], [-1.4, 4.21, 16.69], [-2.8, 2.8, 16.69], [-2.81, 2.81, 18.68], [-1.4, 4.21, 18.68], [-1.4, 4.21, 20.68], [-2.81, 2.81, 20.67], [-2.81, 2.81, 22.62], [-1.4, 4.21, 22.69], [-2.8, 5.61, 6.81], [-4.2, 4.21, 6.72], [-4.2, 4.21, 8.74], [-2.8, 5.61, 8.75], [-2.8, 5.61, 10.74], [-4.21, 4.21, 10.74], [-4.21, 4.21, 12.72], [-2.8, 5.61, 12.72], [-2.8, 5.61, 14.71], [-4.21, 4.21, 14.71], [-4.21, 4.21, 16.69], [-2.8, 5.61, 16.69], [-2.81, 5.61, 18.68], [-4.21, 4.21, 18.68], [-4.21, 4.21, 20.68], [-2.81, 5.61, 20.67], [-2.81, 5.61, 22.62], [-4.22, 4.21, 22.68], [-5.61, 8.41, 6.81], [-7.01, 7.01, 6.72], [-7.01, 7.01, 8.74], [-8.41, 5.61, 8.75], [0.0, 0.0, 10.74], [1.4, 1.4, 10.74], [1.4, 1.4, 12.72], [0.0, 0.0, 12.72], [0.0, 0.0, 14.71], [-7.01, 7.01, 14.71], [1.4, 1.4, 16.69], [0.0, 0.0, 16.69], [2.8, 2.81, 18.68], [1.4, 1.4, 18.68], [1.4, 1.4, 20.68], [-0.0, 0.0, 20.67], [-0.0, 0.0, 22.62], [1.4, 1.41, 22.69], [0.0, 2.8, 6.81], [-1.4, 1.4, 6.72], [-1.4, 1.4, 8.74], [0.0, 2.8, 8.75], [0.0, 2.8, 10.74], [-1.4, 1.4, 10.74], [-1.4, 1.4, 12.72], [0.0, 2.8, 12.72], [0.0, 2.8, 14.71], [-1.4, 1.4, 14.71], [-1.4, 1.4, 16.69], [0.0, 2.8, 16.69], [-0.0, 2.81, 18.68], [-1.4, 1.4, 18.68], [-1.4, 1.41, 20.68], [0.0, 2.81, 20.67], [-0.0, 2.81, 22.63], [-1.4, 1.42, 22.67], [-1.47, 2.79, 47.07], [-0.84, 4.95, 45.55], [0.74, 3.39, 44.03], [-1.43, 2.75, 41.01], [-0.79, 4.92, 39.49], [0.78, 3.35, 37.96], [-1.43, 2.75, 34.91], [-0.79, 4.92, 33.38], [0.78, 3.35, 31.85], [-1.39, 2.71, 28.8], [-0.76, 4.88, 27.28], [0.81, 3.3, 25.76], [-6.14, 7.46, 47.07], [0.1, 1.21, 45.55], [-6.74, 5.26, 44.03], [-6.1, 7.42, 41.01], [0.14, 1.18, 39.49], [-6.7, 5.22, 37.96], [-6.1, 7.42, 34.91], [0.14, 1.18, 33.38], [-6.7, 5.22, 31.85], [-6.07, 7.38, 28.81], [0.18, 1.14, 27.28], [-6.66, 5.18, 25.76], [-5.21, 3.72, 47.07], [-4.58, 5.89, 45.55], [-3.0, 4.32, 44.03], [-5.17, 3.68, 41.01], [-4.53, 5.85, 39.49], [-2.96, 4.28, 37.96], [-5.17, 3.68, 34.91], [-4.53, 5.85, 33.38], [-2.96, 4.28, 31.85], [-5.13, 3.64, 28.81], [-4.49, 5.81, 27.28], [-2.92, 4.24, 25.76]], "largest_force_eV_per_A": 0.023}, "run_times": ["structure search with the learned potential PET-MAD and D3 (126 atoms): 133 s on 16 vCPUs (AMD EPYC).", "r²SCAN+rVV10 potentials and edges of a bulk crystal in our DFT code, 2 runs (2 to 3 atoms): 4 to 6 s each on 16 vCPUs (AMD EPYC).", "HSE06 band edges of a bulk crystal in our DFT code, 2 runs (2 to 3 atoms): 4 to 7 s each on 16 vCPUs (AMD EPYC).", "r²SCAN+rVV10 relaxation of a slab in our DFT code, 3 runs (36 to 126 atoms): 38 to 275 s each on 16 vCPUs (Intel Xeon).", "r²SCAN+rVV10 single point of a slab in our DFT code, 3 runs (36 to 126 atoms): 25 to 153 s each on 16 vCPUs (Intel Xeon)."]}